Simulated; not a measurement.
{"series": "Diffusion of Na along interfaces of Cu (fcc)", "what_changes": "the liner or cap", "about": "These values are gathered from the members' own records, and the series may have further members that aren't given here. A pair of members is compared in the methods that have both. The methods disagree on it if two put it in opposite orders, each by more than any stated margin, and it's otherwise too close to tell if one is within that margin. Signs are counted likewise. A percentage is null where the mean size is within the margin. Agreement between methods doesn't show that they're right.", "quantities": [{"quantity": "activation energy in the easiest direction, in eV", "methods_and_checks": ["r²SCAN forms and saddles in the DFT code, from a learned potential's search, with the other methods as single points on those structures, scaled to their own lattices. They're at 0 K, with one defect in a small periodic cell. Each activation energy counts from the lowest state in its own cell, so an interface that binds the mover can have a higher one than the crystal and still carry more. H, B, C, N and O were made to travel only as interstitials. Guests weren't tried inside the liner or cap. This sort missed its lab check, of activation energies along wires' interfaces. Differences between liners or caps were off by 0.39 eV, or 128% of their measured size. Real liners and caps are often amorphous, and ours are crystals."], "members": [{"member": "coincidence interface of Cu(111) with N-terminated TiN(111)", "note": "For Na on a site, at the interface: in its lowest form the two sides have sheared by 0.4 Å, which one defect couldn't do to a wide interface, so its energy depends on the cell's coverage. For Na in place of Cu, with one Cu vacancy, at the interface: at its highest point in either direction the two sides have sheared by 0.4 Å, which one defect couldn't do to a wide interface, so that barrier may depend on the cell's width.", "r²SCAN": 0.84, "PBEsol": 1.0, "RPBE": 0.74}, {"member": "coincidence interface of Cu(111) with N-terminated WC-type TaN(0001)", "r²SCAN": 0.87, "PBEsol": 0.99, "RPBE": 0.66}, {"member": "coincidence interface of Cu(111) with Ru(0001)", "note": "This cell has three times the area of our usual one for this interface, in which a defect can join its own image, so other movers' values in that one aren't strictly comparable.", "r²SCAN": 1.55, "PBEsol": 1.66, "RPBE": 1.36}, {"member": "coincidence interface of Cu(111) with Si-terminated 3C-SiC(111)", "r²SCAN": 1.48, "PBEsol": 1.57, "RPBE": 1.29}, {"member": "coincidence interface of Cu(111) with Ta-terminated WC-type TaN(0001)", "r²SCAN": 1.19, "PBEsol": 1.28, "RPBE": 0.93}, {"member": "coincidence interface of Cu(111) with Ti-terminated TiN(111)", "r²SCAN": 1.35, "PBEsol": 1.44, "RPBE": 1.18}, {"member": "coincidence interface of Cu(111) with bcc Ta(110)", "r²SCAN": 1.65, "PBEsol": 1.75, "RPBE": 1.45}, {"member": "coincidence interface of Cu(111) with β-Si3N4(0001)", "note": "For Na in place of Cu, with one Cu vacancy, at the interface: its highest hop along [-101] moves 3 atoms at once, by 6.3 Å in all, in a cell only 7.6 Å wide, so its barrier may depend on that width. For Na as an interstitial, or on a site beside an interstitial Cu atom, at the interface: it probably lies lower just beyond the searched zone, so it may not stay at the interface.", "r²SCAN": 1.45, "PBEsol": 1.52, "RPBE": 1.31}], "agreement": {"margin": 0.05, "all methods": {"on_each_member's_sign": {"agree": 8, "disagree": 0}, "on_each_pair's_order": {"agree": 25, "disagree": 0, "too_close_to_tell": 3}}, "PBEsol against r²SCAN": {"on_each_member's_sign": {"agree": 8, "disagree": 0}, "on_each_pair's_order": {"agree": 26, "disagree": 0, "too_close_to_tell": 2}, "mean_difference": 0.104, "mean_absolute_difference_as_percent_of_the_mean_size": 8.0, "mean_absolute_difference_in_changes_between_members_as_percent_of_their_mean_size": 8.5}, "RPBE against r²SCAN": {"on_each_member's_sign": {"agree": 8, "disagree": 0}, "on_each_pair's_order": {"agree": 25, "disagree": 0, "too_close_to_tell": 3}, "mean_difference": -0.182, "mean_absolute_difference_as_percent_of_the_mean_size": 14.1, "mean_absolute_difference_in_changes_between_members_as_percent_of_their_mean_size": 15.5}}}, {"quantity": "segregation energy of the lowest state, in eV (negative where it's bound)", "methods_and_checks": ["r²SCAN forms and saddles in the DFT code, from a learned potential's search, with the other methods as single points on those structures, scaled to their own lattices. They're at 0 K, with one defect in a small periodic cell. Each activation energy counts from the lowest state in its own cell, so an interface that binds the mover can have a higher one than the crystal and still carry more. H, B, C, N and O were made to travel only as interstitials. Guests weren't tried inside the liner or cap. This sort missed its lab check, of activation energies along wires' interfaces. Differences between liners or caps were off by 0.39 eV, or 128% of their measured size. Real liners and caps are often amorphous, and ours are crystals."], "members": [{"member": "coincidence interface of Cu(111) with N-terminated TiN(111)", "note": "For Na on a site, at the interface: in its lowest form the two sides have sheared by 0.4 Å, which one defect couldn't do to a wide interface, so its energy depends on the cell's coverage. For Na in place of Cu, with one Cu vacancy, at the interface: at its highest point in either direction the two sides have sheared by 0.4 Å, which one defect couldn't do to a wide interface, so that barrier may depend on the cell's width.", "r²SCAN": -1.27, "PBEsol": -1.09, "RPBE": -1.43}, {"member": "coincidence interface of Cu(111) with N-terminated WC-type TaN(0001)", "r²SCAN": -1.18, "PBEsol": -1.11, "RPBE": -1.22}, {"member": "coincidence interface of Cu(111) with Ru(0001)", "note": "This cell has three times the area of our usual one for this interface, in which a defect can join its own image, so other movers' values in that one aren't strictly comparable.", "r²SCAN": -0.28, "PBEsol": -0.22, "RPBE": -0.25}, {"member": "coincidence interface of Cu(111) with Si-terminated 3C-SiC(111)", "r²SCAN": -0.45, "PBEsol": -0.4, "RPBE": -0.44}, {"member": "coincidence interface of Cu(111) with Ta-terminated WC-type TaN(0001)", "r²SCAN": -0.01, "PBEsol": -0.02, "RPBE": -0.1}, {"member": "coincidence interface of Cu(111) with Ti-terminated TiN(111)", "r²SCAN": -0.03, "PBEsol": -0.04, "RPBE": -0.1}, {"member": "coincidence interface of Cu(111) with bcc Ta(110)", "r²SCAN": -0.23, "PBEsol": -0.24, "RPBE": -0.33}, {"member": "coincidence interface of Cu(111) with β-Si3N4(0001)", "note": "For Na in place of Cu, with one Cu vacancy, at the interface: its highest hop along [-101] moves 3 atoms at once, by 6.3 Å in all, in a cell only 7.6 Å wide, so its barrier may depend on that width. For Na as an interstitial, or on a site beside an interstitial Cu atom, at the interface: it probably lies lower just beyond the searched zone, so it may not stay at the interface.", "r²SCAN": -1.37, "PBEsol": -1.26, "RPBE": -1.33}], "agreement": {"margin": 0.05, "all methods": {"on_each_member's_sign": {"agree": 6, "disagree": 0, "too_close_to_tell": 2}, "on_each_pair's_order": {"agree": 24, "disagree": 1, "too_close_to_tell": 3}}, "PBEsol against r²SCAN": {"on_each_member's_sign": {"agree": 6, "disagree": 0, "too_close_to_tell": 2}, "on_each_pair's_order": {"agree": 25, "disagree": 0, "too_close_to_tell": 3}, "mean_difference": 0.055, "mean_absolute_difference_as_percent_of_the_mean_size": 10.4, "mean_absolute_difference_in_changes_between_members_as_percent_of_their_mean_size": 11.6}, "RPBE against r²SCAN": {"on_each_member's_sign": {"agree": 6, "disagree": 0, "too_close_to_tell": 2}, "on_each_pair's_order": {"agree": 25, "disagree": 1, "too_close_to_tell": 2}, "mean_difference": -0.0475, "mean_absolute_difference_as_percent_of_the_mean_size": 11.2, "mean_absolute_difference_in_changes_between_members_as_percent_of_their_mean_size": 12.7}}}, {"quantity": "activation energy in the easiest direction less the perfect crystal's, in eV", "methods_and_checks": ["r²SCAN forms and saddles in the DFT code, from a learned potential's search, with the other methods as single points on those structures, scaled to their own lattices. They're at 0 K, with one defect in a small periodic cell. Each activation energy counts from the lowest state in its own cell, so an interface that binds the mover can have a higher one than the crystal and still carry more. H, B, C, N and O were made to travel only as interstitials. Guests weren't tried inside the liner or cap. This sort missed its lab check, of activation energies along wires' interfaces. Differences between liners or caps were off by 0.39 eV, or 128% of their measured size. Real liners and caps are often amorphous, and ours are crystals."], "members": [{"member": "coincidence interface of Cu(111) with N-terminated TiN(111)", "note": "For Na on a site, at the interface: in its lowest form the two sides have sheared by 0.4 Å, which one defect couldn't do to a wide interface, so its energy depends on the cell's coverage. For Na in place of Cu, with one Cu vacancy, at the interface: at its highest point in either direction the two sides have sheared by 0.4 Å, which one defect couldn't do to a wide interface, so that barrier may depend on the cell's width.", "r²SCAN": -0.77, "PBEsol": -0.72, "RPBE": -0.63}, {"member": "coincidence interface of Cu(111) with N-terminated WC-type TaN(0001)", "r²SCAN": -0.73, "PBEsol": -0.73, "RPBE": -0.71}, {"member": "coincidence interface of Cu(111) with Ru(0001)", "note": "This cell has three times the area of our usual one for this interface, in which a defect can join its own image, so other movers' values in that one aren't strictly comparable.", "r²SCAN": -0.06, "PBEsol": -0.06, "RPBE": 0.0}, {"member": "coincidence interface of Cu(111) with Si-terminated 3C-SiC(111)", "r²SCAN": -0.13, "PBEsol": -0.15, "RPBE": -0.07}, {"member": "coincidence interface of Cu(111) with Ta-terminated WC-type TaN(0001)", "r²SCAN": -0.42, "PBEsol": -0.44, "RPBE": -0.44}, {"member": "coincidence interface of Cu(111) with Ti-terminated TiN(111)", "r²SCAN": -0.26, "PBEsol": -0.28, "RPBE": -0.18}, {"member": "coincidence interface of Cu(111) with bcc Ta(110)", "r²SCAN": 0.04, "PBEsol": 0.03, "RPBE": 0.08}, {"member": "coincidence interface of Cu(111) with β-Si3N4(0001)", "note": "For Na in place of Cu, with one Cu vacancy, at the interface: its highest hop along [-101] moves 3 atoms at once, by 6.3 Å in all, in a cell only 7.6 Å wide, so its barrier may depend on that width. For Na as an interstitial, or on a site beside an interstitial Cu atom, at the interface: it probably lies lower just beyond the searched zone, so it may not stay at the interface.", "r²SCAN": -0.16, "PBEsol": -0.2, "RPBE": -0.06}], "agreement": {"margin": 0.05, "all methods": {"on_each_member's_sign": {"agree": 6, "disagree": 0, "too_close_to_tell": 2}, "on_each_pair's_order": {"agree": 26, "disagree": 0, "too_close_to_tell": 2}}, "PBEsol against r²SCAN": {"on_each_member's_sign": {"agree": 7, "disagree": 0, "too_close_to_tell": 1}, "on_each_pair's_order": {"agree": 26, "disagree": 0, "too_close_to_tell": 2}, "mean_difference": -0.0075, "mean_absolute_difference_as_percent_of_the_mean_size": 6.2, "mean_absolute_difference_in_changes_between_members_as_percent_of_their_mean_size": 8.0}, "RPBE against r²SCAN": {"on_each_member's_sign": {"agree": 6, "disagree": 0, "too_close_to_tell": 2}, "on_each_pair's_order": {"agree": 26, "disagree": 0, "too_close_to_tell": 2}, "mean_difference": 0.06, "mean_absolute_difference_as_percent_of_the_mean_size": 20.2, "mean_absolute_difference_in_changes_between_members_as_percent_of_their_mean_size": 16.4}}}, {"quantity": "activation energy of that mover's dilute flux in the easiest direction less the perfect crystal's, in eV (with the segregation energy counted)", "methods_and_checks": ["r²SCAN forms and saddles in the DFT code, from a learned potential's search, with the other methods as single points on those structures, scaled to their own lattices. They're at 0 K, with one defect in a small periodic cell. Each activation energy counts from the lowest state in its own cell, so an interface that binds the mover can have a higher one than the crystal and still carry more. H, B, C, N and O were made to travel only as interstitials. Guests weren't tried inside the liner or cap. This sort missed its lab check, of activation energies along wires' interfaces. Differences between liners or caps were off by 0.39 eV, or 128% of their measured size. Real liners and caps are often amorphous, and ours are crystals."], "members": [{"member": "coincidence interface of Cu(111) with N-terminated TiN(111)", "note": "For Na on a site, at the interface: in its lowest form the two sides have sheared by 0.4 Å, which one defect couldn't do to a wide interface, so its energy depends on the cell's coverage. For Na in place of Cu, with one Cu vacancy, at the interface: at its highest point in either direction the two sides have sheared by 0.4 Å, which one defect couldn't do to a wide interface, so that barrier may depend on the cell's width.", "r²SCAN": -2.03, "PBEsol": -1.81, "RPBE": -2.06}, {"member": "coincidence interface of Cu(111) with N-terminated WC-type TaN(0001)", "r²SCAN": -1.91, "PBEsol": -1.84, "RPBE": -1.92}, {"member": "coincidence interface of Cu(111) with Ru(0001)", "note": "This cell has three times the area of our usual one for this interface, in which a defect can join its own image, so other movers' values in that one aren't strictly comparable.", "r²SCAN": -0.34, "PBEsol": -0.29, "RPBE": -0.25}, {"member": "coincidence interface of Cu(111) with Si-terminated 3C-SiC(111)", "r²SCAN": -0.58, "PBEsol": -0.55, "RPBE": -0.51}, {"member": "coincidence interface of Cu(111) with Ta-terminated WC-type TaN(0001)", "r²SCAN": -0.43, "PBEsol": -0.47, "RPBE": -0.54}, {"member": "coincidence interface of Cu(111) with Ti-terminated TiN(111)", "r²SCAN": -0.29, "PBEsol": -0.32, "RPBE": -0.29}, {"member": "coincidence interface of Cu(111) with bcc Ta(110)", "r²SCAN": -0.19, "PBEsol": -0.21, "RPBE": -0.25}, {"member": "coincidence interface of Cu(111) with β-Si3N4(0001)", "note": "For Na in place of Cu, with one Cu vacancy, at the interface: its highest hop along [-101] moves 3 atoms at once, by 6.3 Å in all, in a cell only 7.6 Å wide, so its barrier may depend on that width. For Na as an interstitial, or on a site beside an interstitial Cu atom, at the interface: it probably lies lower just beyond the searched zone, so it may not stay at the interface.", "r²SCAN": -1.53, "PBEsol": -1.46, "RPBE": -1.39}], "agreement": {"margin": 0.05, "all methods": {"on_each_member's_sign": {"agree": 8, "disagree": 0}, "on_each_pair's_order": {"agree": 23, "disagree": 0, "too_close_to_tell": 5}}, "PBEsol against r²SCAN": {"on_each_member's_sign": {"agree": 8, "disagree": 0}, "on_each_pair's_order": {"agree": 26, "disagree": 0, "too_close_to_tell": 2}, "mean_difference": 0.0437, "mean_absolute_difference_as_percent_of_the_mean_size": 7.3, "mean_absolute_difference_in_changes_between_members_as_percent_of_their_mean_size": 10.6}, "RPBE against r²SCAN": {"on_each_member's_sign": {"agree": 8, "disagree": 0}, "on_each_pair's_order": {"agree": 24, "disagree": 0, "too_close_to_tell": 4}, "mean_difference": 0.0112, "mean_absolute_difference_as_percent_of_the_mean_size": 7.0, "mean_absolute_difference_in_changes_between_members_as_percent_of_their_mean_size": 11.4}}}]}